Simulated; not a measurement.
{"property": "local vibrational modes of a defect", "host": "β-Ga₂O₃", "formula": "Ga2O3", "defect": "N on a site of O paired with N on a site of O", "symbol": "N_O–N_O", "charge": "0", "space_group_of_the_host": "C2/m", "series": ["Local modes of N on a site of O paired with another defect, in β-Ga₂O₃", "Local modes of N_O–N_O in β-Ga₂O₃, by charge", "Local modes of N_O–N_O(0) across hosts"], "method": "Every value is calculated by DFT, and not measured, in the plane-wave PAW program VASP 6.6.1, and is in the meta-GGA r²SCAN unless it's under another method's name. The cell has 80 sites, on the lattice of r²SCAN in our DFT code, with one mean-value k-point, a cutoff of 500 eV and the PAW files Ga_d_GW, N_GW_new and O_GW_new. Each run began with a rough one in PBEsol. The form and spin that it starts from were the lowest at this charge in HSE06, in a search of many sites, shapes and spins in our DFT code, on an earlier build, in which this charge is stable for some Fermi levels. That leaves out states whose carrier spreads into the host's bands. Such a search misses a lower form in about 4% of cases. r²SCAN relaxed that start, and moved each light atom (N#2 and N#1) by ±0.02 Å along three axes. The other force constants began as the perfect supercell's in r²SCAN, with guessed springs for new bonds. Those that a local mode needs were then calculated, by further moves along it, until at least 95% of it lay along calculated moves. That analysis is by our own code. To compare methods, the screened hybrid HSE06 and the GGAs PBEsol and RPBE were each set to relax the defect in that cell, and to move one light atom there along its stiffest axis. All keep that one lattice. Each method's own would change its values. There is no dispersion term, spin–orbit coupling, temperature or zero-point expansion of the lattice.", "lab_check": "For modes of heavier atoms, r²SCAN passed a check against 45 measured lines in semiconductors, with none in an oxide. It found no mode for one. Its harmonic values of the rest were 2.0% off on average and 9% at worst, and its changes between defects in one host were 8% off, with the right sign in 269 of the 270 that were over 3%. HSE06 was about 2% off, and PBEsol and RPBE 3 to 4% too low. Over both H and heavier atoms, 45 isotope shifts were 4.6% off. Most of the measured lines were read in abstracts, reviews and tables, and no mode in a gap of the host's bands was among them.", "known_error": "In 95 defects in oxides, nitrides and other crystals with wide gaps, a cell of about twice this size changed local modes by 0.5% on average and 2.6% at most, but for one that relaxed otherwise. A 2×2×2 k-mesh changed those of about 120 defects by 0.2% on average and 3% at most. Harder PAW files at 950 eV changed 115 defects' modes by 0.5% on average and 7% at most. Moving every atom changed three defects' by at most 0.2%. A mode near a band's edge can count as local in one cell and not in another, and one can be missed if it's weakly localised, above all in a gap, or if it lies mostly on a displaced neighbour. Under 1,000 cm⁻¹ HSE06's values, which come from its forces, are now and then rough. ", "definitions": "A local mode here lies outside the perfect crystal's phonon bands (over 1% above their top, or in a gap and 2.5% clear of them), and has at least 30% of its kinetic energy on the light atoms and their neighbours. The defect's other atoms may have modes of their own, which are given apart, and only where they were calculated and lie over 2% above the bands. The point group is that of the atoms within about 3 Å of the defect, to 0.05 Å. Modes that it makes degenerate are given as one, at their mean, since the cell's shape and its k-points can split them, and can lower the point group too. Wavenumbers are harmonic unless they're called anharmonic, and are for each element's commonest isotope. Whether a mode shows in infrared absorption or Raman scattering isn't calculated. A light atom's force constants and own wavenumbers are with every other atom held, along its three principal axes, and aren't lines of a spectrum. Its quartiles are those of the wavenumbers among which its kinetic energy along that axis is shared once all atoms move. Inside the host's bands these are rough, since they rest mostly on the perfect crystal's force constants, and are no sharp lines. A small v is a vacancy.", "structure_in_r²SCAN": {"shape": "One N lies 0.63 Å from a 3-fold site of O, with 1 N at 1.55 Å and 3 Ga at 1.94 to 2.03 Å. One N lies 0.63 Å from a 3-fold site of O, with 1 N at 1.55 Å and 3 Ga at 1.94 to 2.03 Å. Those two atoms are 1.55 Å apart.", "point_group": "C2h", "atoms_Å": {"N#1": "0.000 0.000 0.000", "N#2": "-0.375 -0.006 1.500", "Ga#3": "-0.883 -1.510 -0.841", "Ga#4": "0.508 1.504 2.341", "Ga#5": "-0.874 1.518 -0.841", "Ga#6": "0.499 -1.523 2.341", "Ga#7": "2.017 0.003 -0.223", "Ga#8": "-2.392 -0.009 1.723"}, "largest_force_left_eV/Å": 0.006}, "electrons_in_r²SCAN": {"net_spin_μB": 0, "least_gap_within_one_spin_at_the_k_point_eV": 3.85, "energies_of_other_net_spins_above_it_unrelaxed_eV": {"2 μB": 3.9}}, "top_of_the_host's_phonon_bands_in_r²SCAN": "809 cm⁻¹, from the force constants of a perfect cell of 170 sites. Those lack the long-range field of the longest longitudinal optical waves, which may lie higher, or in a gap. Without that field a gap among the optical bands can also close, and a mode in it then isn't listed.", "local_modes": "In r²SCAN none was found about N#2 and N#1, whose motion is shared among the host's own modes, or only weakly localised.", "light_atoms_in_r²SCAN": [{"atom": "N#2", "neighbours_Å": {"N#1": 1.546, "Ga#4": 1.941, "Ga#6": 1.943, "Ga#8": 2.03}, "principal_axes": [{"axis": "0.75 0.40 0.53", "force_constant_eV/Å²": 23.0, "own_wavenumber_cm⁻¹": 668, "quartiles_cm⁻¹": [610, 690, 750]}, {"axis": "-0.33 0.92 -0.22", "force_constant_eV/Å²": 22.8, "own_wavenumber_cm⁻¹": 666, "quartiles_cm⁻¹": [620, 700, 740]}, {"axis": "0.57 0.01 -0.82", "force_constant_eV/Å²": 20.1, "own_wavenumber_cm⁻¹": 625, "quartiles_cm⁻¹": [470, 650, 780]}]}, {"atom": "N#1", "neighbours_Å": {"N#2": 1.546, "Ga#3": 1.941, "Ga#5": 1.942, "Ga#7": 2.029}, "principal_axes": [{"axis": "0.76 0.37 0.53", "force_constant_eV/Å²": 23.0, "own_wavenumber_cm⁻¹": 668, "quartiles_cm⁻¹": [610, 690, 750]}, {"axis": "-0.31 0.93 -0.21", "force_constant_eV/Å²": 22.8, "own_wavenumber_cm⁻¹": 666, "quartiles_cm⁻¹": [620, 700, 740]}, {"axis": "0.57 0.01 -0.82", "force_constant_eV/Å²": 20.1, "own_wavenumber_cm⁻¹": 625, "quartiles_cm⁻¹": [470, 650, 780]}]}], "own_wavenumber_of_N#2_along_its_stiffest_axis": {"by_method_cm⁻¹": {"r²SCAN": 668, "HSE06": 673, "PBEsol": 651, "RPBE": 659}, "methods'_range_as_%_of_their_mean": 3.4}, "bonds_by_method_Å": {"N#1–N#2": {"r²SCAN": 1.546, "HSE06": 1.521, "PBEsol": 1.52, "RPBE": 1.538}}, "host_crystal": {"primitive_cell_Å": ["0.0000 3.0398 0.0000", "-1.3888 0.0000 5.6410", "6.1283 -1.5199 0.0022"], "supercell_matrices": {"80 sites": [[-1, 1, -1], [2, 0, -1], [-3, -1, -1]]}}, "run_times": ["r²SCAN relaxation, force constants and local modes, in VASP, in the small cell (80 atoms): 4,973 s on 16 vCPUs (Intel Xeon).", "HSE06 relaxation and displacements, in VASP, in the small cell (80 atoms): 2,489 s on 32 vCPUs (AMD EPYC).", "PBEsol relaxation and displacements, in VASP, in the small cell (80 atoms): 522 s on 16 vCPUs (Intel Xeon).", "RPBE relaxation and displacements, in VASP, in the small cell (80 atoms): 591 s on 16 vCPUs (AMD EPYC).", "r²SCAN single point at another spin, in VASP, in the small cell (80 atoms): 242 s on 16 vCPUs (AMD EPYC)."]}